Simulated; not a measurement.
{"series": "Wet etching by HF₂⁻, with 3 further water molecules: Ge–H, with H or GeH₃ on the centre", "what_changes": "the number of GeH₃ groups on the centre", "about": "These values are gathered from the members' own records, and the series may have further members that aren't given here. A pair of members is compared in the methods that have both. The methods disagree on it if two put it in opposite orders, each by more than any stated margin, and it's otherwise too close to tell if one is within that margin. Signs are counted likewise. A percentage is null where the mean size is within the margin. Agreement between methods doesn't show that they're right.", "quantities": [{"quantity": "the free-energy barrier at 25 °C, in kJ/mol, as the largest rise from the separate reactants, their complex or an intermediate", "methods_and_checks": ["Each cluster is a free molecule, whose name gives the bond that breaks after a dash, or as atoms 1 and 2 of its SMILES, and one step's rate isn't a film's etch rate. The functionals' values are def2-TZVPD single points by PySCF 2.15.1, in SMD water unless another continuum is named, on B3LYP-D4's structures, which a learned potential proposed, and with B3LYP-D4's vibrations. Any CCSD(T) is Psi4 1.11's DLPNO, with MP2's correction to the basis limit and ωB97M-V's solvation. The separate reactants are the cluster alone, and the etchant with its waters, each at 1 mol/L but for water, which is pure. Every method's barrier is along the path whose top is the lowest found by ωB97M-V, though it may start from a minimum beside that path, and every method's highest free energy is on that same path, which needn't be the lowest by the other methods. These calculations missed their check against measurements. ωB97M-V's barriers are 13 kJ/mol (17%) off on average for molecules in water, and order 49 of 53 clearly different pairs rightly, but its differences are about as far off as the measured ones are large. Against films' etch rates it's 27 kJ/mol (30%) off for Si, Ge and their compounds, and 44 (54%) too low for metals' oxides. It orders only 24 of 35 clear pairs of films rightly, and wrongly makes nitride faster than silica in dilute HF, and Ge slower than Si in H₂O₂."], "members": [{"member": "GeH₃–H", "note": "Direct.", "ωB97M-V": 138.1, "PBE0-D3(BJ)": 131.3, "r²SCAN-D4": 121.6, "LC-ωPBE-D3(BJ)": 144.0, "CCSD(T)": 157.5, "ωB97M-V in C-PCM": 136.8}, {"member": "GeH₂(GeH₃)–H", "note": "Direct.", "ωB97M-V": 142.1, "PBE0-D3(BJ)": 137.4, "r²SCAN-D4": 126.2, "LC-ωPBE-D3(BJ)": 148.3, "ωB97M-V in C-PCM": 142.0}, {"member": "GeH(GeH₃)₂–H", "note": "Direct.", "ωB97M-V": 143.2, "PBE0-D3(BJ)": 141.5, "r²SCAN-D4": 127.6, "LC-ωPBE-D3(BJ)": 150.6, "CCSD(T)": 166.6, "ωB97M-V in C-PCM": 144.4}, {"member": "Ge(GeH₃)₃–H", "note": "Direct.", "ωB97M-V": 144.9, "PBE0-D3(BJ)": 143.4, "r²SCAN-D4": 129.0, "LC-ωPBE-D3(BJ)": 153.0, "ωB97M-V in C-PCM": 145.7}], "agreement": {"margin": 4.0, "all methods": {"on_each_member's_sign": {"agree": 4, "disagree": 0}, "on_each_pair's_order": {"agree": 2, "disagree": 0, "too_close_to_tell": 4}}, "PBE0-D3(BJ) against ωB97M-V": {"on_each_member's_sign": {"agree": 4, "disagree": 0}, "on_each_pair's_order": {"agree": 2, "disagree": 0, "too_close_to_tell": 4}, "mean_difference": -3.67, "mean_absolute_difference_as_percent_of_the_mean_size": 2.6, "mean_absolute_difference_in_changes_between_members_as_percent_of_their_mean_size": null}, "r²SCAN-D4 against ωB97M-V": {"on_each_member's_sign": {"agree": 4, "disagree": 0}, "on_each_pair's_order": {"agree": 2, "disagree": 0, "too_close_to_tell": 4}, "mean_difference": -16.0, "mean_absolute_difference_as_percent_of_the_mean_size": 11.2, "mean_absolute_difference_in_changes_between_members_as_percent_of_their_mean_size": null}, "LC-ωPBE-D3(BJ) against ωB97M-V": {"on_each_member's_sign": {"agree": 4, "disagree": 0}, "on_each_pair's_order": {"agree": 2, "disagree": 0, "too_close_to_tell": 4}, "mean_difference": 6.9, "mean_absolute_difference_as_percent_of_the_mean_size": 4.9, "mean_absolute_difference_in_changes_between_members_as_percent_of_their_mean_size": null}, "ωB97M-V in C-PCM against ωB97M-V": {"on_each_member's_sign": {"agree": 4, "disagree": 0}, "on_each_pair's_order": {"agree": 2, "disagree": 0, "too_close_to_tell": 4}, "mean_difference": 0.15, "mean_absolute_difference_as_percent_of_the_mean_size": 0.6, "mean_absolute_difference_in_changes_between_members_as_percent_of_their_mean_size": null}, "CCSD(T) against ωB97M-V": {"on_each_member's_sign": {"agree": 2, "disagree": 0}, "on_each_pair's_order": {"agree": 1, "disagree": 0}, "mean_difference": 21.4, "mean_absolute_difference_as_percent_of_the_mean_size": 15.2, "mean_absolute_difference_in_changes_between_members_as_percent_of_their_mean_size": 78.4}}}, {"quantity": "the path's highest free energy above the separate reactants at 25 °C, in kJ/mol", "methods_and_checks": ["Each cluster is a free molecule, whose name gives the bond that breaks after a dash, or as atoms 1 and 2 of its SMILES, and one step's rate isn't a film's etch rate. The functionals' values are def2-TZVPD single points by PySCF 2.15.1, in SMD water unless another continuum is named, on B3LYP-D4's structures, which a learned potential proposed, and with B3LYP-D4's vibrations. Any CCSD(T) is Psi4 1.11's DLPNO, with MP2's correction to the basis limit and ωB97M-V's solvation. The separate reactants are the cluster alone, and the etchant with its waters, each at 1 mol/L but for water, which is pure. Every method's barrier is along the path whose top is the lowest found by ωB97M-V, though it may start from a minimum beside that path, and every method's highest free energy is on that same path, which needn't be the lowest by the other methods. These calculations missed their check against measurements. ωB97M-V's barriers are 13 kJ/mol (17%) off on average for molecules in water, and order 49 of 53 clearly different pairs rightly, but its differences are about as far off as the measured ones are large. Against films' etch rates it's 27 kJ/mol (30%) off for Si, Ge and their compounds, and 44 (54%) too low for metals' oxides. It orders only 24 of 35 clear pairs of films rightly, and wrongly makes nitride faster than silica in dilute HF, and Ge slower than Si in H₂O₂."], "members": [{"member": "GeH₃–H", "ωB97M-V": 138.1, "PBE0-D3(BJ)": 131.3, "r²SCAN-D4": 121.6, "LC-ωPBE-D3(BJ)": 144.0, "CCSD(T)": 157.5, "ωB97M-V in C-PCM": 136.8}, {"member": "GeH₂(GeH₃)–H", "ωB97M-V": 142.1, "PBE0-D3(BJ)": 137.4, "r²SCAN-D4": 126.2, "LC-ωPBE-D3(BJ)": 148.3, "ωB97M-V in C-PCM": 142.0}, {"member": "GeH(GeH₃)₂–H", "ωB97M-V": 143.2, "PBE0-D3(BJ)": 141.5, "r²SCAN-D4": 127.6, "LC-ωPBE-D3(BJ)": 150.6, "CCSD(T)": 166.6, "ωB97M-V in C-PCM": 144.4}, {"member": "Ge(GeH₃)₃–H", "ωB97M-V": 144.9, "PBE0-D3(BJ)": 143.4, "r²SCAN-D4": 129.0, "LC-ωPBE-D3(BJ)": 153.0, "ωB97M-V in C-PCM": 145.7}], "agreement": {"margin": 4.0, "all methods": {"on_each_member's_sign": {"agree": 4, "disagree": 0}, "on_each_pair's_order": {"agree": 2, "disagree": 0, "too_close_to_tell": 4}}, "PBE0-D3(BJ) against ωB97M-V": {"on_each_member's_sign": {"agree": 4, "disagree": 0}, "on_each_pair's_order": {"agree": 2, "disagree": 0, "too_close_to_tell": 4}, "mean_difference": -3.67, "mean_absolute_difference_as_percent_of_the_mean_size": 2.6, "mean_absolute_difference_in_changes_between_members_as_percent_of_their_mean_size": null}, "r²SCAN-D4 against ωB97M-V": {"on_each_member's_sign": {"agree": 4, "disagree": 0}, "on_each_pair's_order": {"agree": 2, "disagree": 0, "too_close_to_tell": 4}, "mean_difference": -16.0, "mean_absolute_difference_as_percent_of_the_mean_size": 11.2, "mean_absolute_difference_in_changes_between_members_as_percent_of_their_mean_size": null}, "LC-ωPBE-D3(BJ) against ωB97M-V": {"on_each_member's_sign": {"agree": 4, "disagree": 0}, "on_each_pair's_order": {"agree": 2, "disagree": 0, "too_close_to_tell": 4}, "mean_difference": 6.9, "mean_absolute_difference_as_percent_of_the_mean_size": 4.9, "mean_absolute_difference_in_changes_between_members_as_percent_of_their_mean_size": null}, "ωB97M-V in C-PCM against ωB97M-V": {"on_each_member's_sign": {"agree": 4, "disagree": 0}, "on_each_pair's_order": {"agree": 2, "disagree": 0, "too_close_to_tell": 4}, "mean_difference": 0.15, "mean_absolute_difference_as_percent_of_the_mean_size": 0.6, "mean_absolute_difference_in_changes_between_members_as_percent_of_their_mean_size": null}, "CCSD(T) against ωB97M-V": {"on_each_member's_sign": {"agree": 2, "disagree": 0}, "on_each_pair's_order": {"agree": 1, "disagree": 0}, "mean_difference": 21.4, "mean_absolute_difference_as_percent_of_the_mean_size": 15.2, "mean_absolute_difference_in_changes_between_members_as_percent_of_their_mean_size": 78.4}}}]}